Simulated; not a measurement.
{"property": "how strain changes a point defect's energies", "host": "wurtzite AlN", "formula": "AlN", "defect": "Sr on a site of Al", "symbol": "Sr_Al", "method": "Plane-wave PAW DFT, in a supercell of 300 sites with one k-point at Γ, Gaussian smearing of 0.01 eV and no symmetry, at 0 K and without vibrations, dispersion or spin–orbit coupling. Each charge starts from its own lowest site, structure and spin, which a search of many sites, rebonded shapes and random moves had found in r²SCAN and HSE06, without strain. HSE06 relaxed the atoms to 0.005 eV/Å without strain, and to 0.01 at each strain of the series. DD-r²SCAN and r²SCAN each moved the atoms again, without strain. Each method has its own lattice and elastic constants, and its cutoff's middle is 510 eV in HSE06, 570 eV in DD-r²SCAN and 570 eV in r²SCAN. DD-r²SCAN is a dielectric-dependent global hybrid on r²SCAN, whose 23.6% of exact exchange is the inverse of r²SCAN's optical permittivity. G₀W₀ gives only the slope of the host's gap, on r²SCAN's orbitals and lattice and among 6×6×2 k-points, and warned that its gap or screening isn't converged. Each relaxed cell was searched for lower electronic states, with an open shell's net spin held. A strained one starts from the unstrained structure and magnetic order, so another form may come lower under strain. Dipoles come from the stress less the perfect supercell's, averaged over the defect's own symmetry. Charged formation energies have Kumagai and Oba's correction, with r²SCAN's static permittivity and its slope in the strain. Their dipoles take the band edge's own slope, in place of the program's estimated offset.", "known_error": "Against measurements, and as a share of their mean size, HSE06 missed the volumes of 12 dopants in Si, Ge, GaAs and diamond by 20% on average, the pressure shifts of 16 levels in Si, Ge, GaAs and InP by 19%, and the traceless dipoles of 6 defects in Si and diamond by 26%, with every clear sign right. Most of those levels' shifts are largely the band's own. No other host was checked, and so no oxide or nitride.", "definitions": "Strain and stress are positive in tension. The conventional cell's a lies along x and its b in the plane of x and y, and tensors are listed as xx, yy, zz, yz, xz and xy. The elastic dipole is minus the formation energy's slope in the strain, with the atoms' chemical potentials fixed. The relaxation volume is that energy's slope in the pressure, where 1 Å³ is 6.24 meV/GPa. It's the crystal's change of volume at a fixed number of sites. An atom's listed neighbours are only its nearest, and may leave out bonds that are over about a tenth longer. A charged defect's values depend on where its electrons go, and have the Fermi level tied to the valence band's top unless they name the conduction band. Where a strain splits either edge, dipoles and slopes take its mean, while the series takes the highest valence state and the lowest conduction one. Under biaxial strain the crystal is a film on the named plane with a free face, and under uniaxial stress a bar along the named direction with free sides, both by linear elasticity. Slopes are for the printed orientation under each equivalent plane or direction. The series takes at each sign the one that lowers the energy most, as if the defect could turn. Each charge is oriented and turned by itself, so the difference of two charges' printed slopes needn't be a level's. The values hold only for the printed form and its copies under the host's symmetry. Any form on an unlike site or along an unlike bond (basal instead of along c, or the reverse) wasn't strained, though it can lie close in energy and have slopes of the other sign.", "notes": ["By the search it can also take the charge +2, at which it wasn't strained."], "host_crystal": {"space_group": "P6_3mc", "a_b_c_Å": {"HSE06": [3.105, 3.105, 4.968], "DD-r²SCAN": [3.094, 3.094, 4.951], "r²SCAN": [3.107, 3.107, 4.979]}, "volume_per_atom_Å3": {"HSE06": 10.37, "DD-r²SCAN": 10.26, "r²SCAN": 10.41}, "bulk_modulus_GPa": {"HSE06": 212, "DD-r²SCAN": 220, "r²SCAN": 210}, "elastic_constants_in_HSE06_GPa": {"C11": 406, "C12": 140, "C13": 110, "C33": 381, "C44": 123, "C66": 133}, "band_gap_eV": {"HSE06": 5.62, "DD-r²SCAN": 6.79, "r²SCAN": 4.91}, "gap_under_pressure_meV_per_GPa": {"HSE06": 43.7, "DD-r²SCAN": 43.8, "r²SCAN": 42.1, "G₀W₀": 47.5}, "dipole_to_add_per_unit_charge_for_the_conduction_band_in_HSE06_eV": [12.2, 12.2, 4.4, 0.0, 0.0, 0.0]}, "states": [{"charge": 1, "net_spin_μB": 2, "structure_in_HSE06": {"point_group_within_0.04_Å": "m", "in_words": "One Sr has 4 N at 2.27 to 2.33 Å, 1 N at 2.88 Å and 12 Al at 3.13 to 3.29 Å, and lies 0.16 Å from a site of Al, which in the perfect crystal has 4 neighbours at a mean 1.89 Å. The host's other largest moves are N by 0.50 Å, N by 0.50 Å and N by 0.33 Å. The largest moments, in μB, are 0.65 on N, 0.65 on N and 0.16 on Sr.", "nearest_atoms_Å": ["Sr 0.00 0.00 0.00", "N -1.90 -1.10 -0.58", "N 1.85 -1.19 -0.65", "N -0.11 2.20 -0.65", "N -0.10 -0.06 2.32", "N -0.10 -0.06 -2.88", "Al 1.52 -1.00 -2.55", "Al -1.73 -1.00 -2.41", "Al -0.11 1.81 -2.55", "Al 3.15 -0.05 0.13", "Al 1.53 2.75 0.13", "Al 1.46 -0.97 2.69", "Al -0.11 1.75 2.69", "Al -1.76 2.73 0.13", "Al 1.48 -2.89 0.13", "Al -3.27 -0.09 0.10", "Al -1.72 -2.79 0.10", "Al -1.68 -0.97 2.66"]}, "Bader_charges_and_volumes_in_HSE06": "Sr +1.45 e and 14.9 Å³; the perfect host's Al +2.48 e and 3.7 Å³; the perfect host's N -2.48 e and 17.0 Å³", "elastic_dipole_eV": {"HSE06": [18.7, 19.0, 25.9, -0.8, -1.4, -0.2], "DD-r²SCAN": [19.5, 19.9, 26.9, -0.9, -1.5, -0.4], "r²SCAN": [19.2, 19.2, 25.5, -0.4, -0.7, 0.0]}, "relaxation_volume_Å3": {"HSE06": 16.3, "DD-r²SCAN": 16.3, "r²SCAN": 16.5}, "relaxation_volume_with_the_Fermi_level_at_the_conduction_band_Å3": {"HSE06": 23.3, "DD-r²SCAN": 23.3, "r²SCAN": 23.2}, "slopes_of_the_formation_energy": {"meV_per_%_of_biaxial_strain": {"(0 0 1)": {"HSE06": -228, "DD-r²SCAN": -242, "r²SCAN": -243}}, "meV_per_%_of_strain_under_uniaxial_stress": {"[1 0 0], [1 1 0]": {"HSE06": -79, "DD-r²SCAN": -83, "r²SCAN": -87}, "[0 1 0]": {"HSE06": -84, "DD-r²SCAN": -92, "r²SCAN": -86}}}}, {"charge": 0, "net_spin_μB": 1, "structure_in_HSE06": {"point_group_within_0.04_Å": "m", "in_words": "One Sr has 4 N at 2.28 to 2.34 Å and 12 Al at 3.12 to 3.30 Å, and lies 0.16 Å from a site of Al, which in the perfect crystal has 4 neighbours at a mean 1.89 Å. The host's other largest moves are N by 0.56 Å, N by 0.38 Å, N by 0.34 Å and N by 0.34 Å. The largest moments, in μB, are 0.65 on N.", "nearest_atoms_Å": ["Sr 0.00 0.00 0.00", "N -1.88 1.08 -0.71", "N 1.96 0.98 -0.64", "N 0.14 -2.19 -0.64", "N 0.13 -0.07 2.33", "Al -1.48 2.76 0.08", "Al -1.50 0.86 -2.60", "Al -3.13 -0.10 0.08", "Al 1.75 0.86 -2.46", "Al 0.14 -1.95 -2.46", "Al -1.44 0.83 2.66", "Al -1.42 -2.85 0.05", "Al 1.75 2.65 0.05", "Al 1.71 0.83 2.62", "Al 0.14 -1.90 2.62", "Al 3.30 -0.06 0.05", "Al 1.70 -2.83 0.05"]}, "Bader_charges_and_volumes_in_HSE06": "Sr +1.42 e and 14.9 Å³", "elastic_dipole_eV": {"HSE06": [23.1, 22.1, 19.1, -0.9, 1.6, -0.9], "DD-r²SCAN": [24.1, 23.0, 20.0, -1.0, 1.7, -0.9], "r²SCAN": [23.3, 22.1, 18.9, -0.9, 1.5, -1.0]}, "relaxation_volume_Å3": {"HSE06": 16.1, "DD-r²SCAN": 16.2, "r²SCAN": 16.2}, "slopes_of_the_formation_energy": {"meV_per_%_of_biaxial_strain": {"(0 0 1)": {"HSE06": -342, "DD-r²SCAN": -359, "r²SCAN": -349}}, "meV_per_%_of_strain_under_uniaxial_stress": {"[1 0 0], [0 1 0]": {"HSE06": -128, "DD-r²SCAN": -135, "r²SCAN": -132}, "[1 1 0]": {"HSE06": -108, "DD-r²SCAN": -114, "r²SCAN": -109}}}}, {"charge": -1, "net_spin_μB": 0, "structure_in_HSE06": {"point_group_within_0.1_Å": "3m", "in_words": "One Sr has 4 N at 2.29 to 2.36 Å and 12 Al at 3.15 to 3.18 Å, and lies on a site of Al, which in the perfect crystal has 4 neighbours at a mean 1.89 Å. The host's other largest moves are N by 0.48 Å, N by 0.40 Å, N by 0.40 Å and N by 0.40 Å.", "nearest_atoms_Å": ["Sr 0.00 0.00 0.00", "N 1.88 1.08 -0.75", "N 0.00 -2.17 -0.75", "N -1.88 1.08 -0.75", "N 0.00 0.00 2.36", "Al 1.62 0.93 -2.55", "Al 1.58 0.92 2.57", "Al 0.00 -1.86 -2.55", "Al 0.00 -1.83 2.57", "Al -1.61 0.93 -2.55", "Al -1.58 0.92 2.57", "Al -1.62 2.74 -0.04", "Al 3.18 0.03 -0.04", "Al 1.56 -2.77 -0.04", "Al -1.56 -2.77 -0.04", "Al 1.62 2.74 -0.04", "Al -3.18 0.03 -0.04"]}, "Bader_charges_and_volumes_in_HSE06": "Sr +1.41 e and 14.9 Å³", "elastic_dipole_eV": {"HSE06": [27.4, 27.4, 14.0, 0.0, 0.0, 0.0], "DD-r²SCAN": [28.4, 28.4, 14.6, 0.0, 0.0, 0.0], "r²SCAN": [27.2, 27.2, 13.8, 0.0, 0.0, 0.0]}, "relaxation_volume_Å3": {"HSE06": 16.9, "DD-r²SCAN": 16.9, "r²SCAN": 17.0}, "relaxation_volume_with_the_Fermi_level_at_the_conduction_band_Å3": {"HSE06": 9.9, "DD-r²SCAN": 9.9, "r²SCAN": 10.2}, "slopes_of_the_formation_energy": {"meV_per_%_of_biaxial_strain": {"(0 0 1)": {"HSE06": -467, "DD-r²SCAN": -485, "r²SCAN": -469}}, "meV_per_%_of_strain_under_uniaxial_stress": {"[1 0 0], [1 1 0], [0 1 0]": {"HSE06": -166, "DD-r²SCAN": -173, "r²SCAN": -167}}}}], "levels": [{"transition": "(+1/0)", "above_the_valence_band_eV": {"HSE06": 0.71, "DD-r²SCAN": 1.27, "r²SCAN": 0.28}, "growth_of_its_distance_from_the_valence_band_meV_per_GPa": {"HSE06": -1, "DD-r²SCAN": -1, "r²SCAN": -2}, "growth_of_its_distance_from_the_conduction_band_meV_per_GPa": {"HSE06": 45, "DD-r²SCAN": 45, "r²SCAN": 44}}, {"transition": "(0/-1)", "above_the_valence_band_eV": {"HSE06": 1.3, "DD-r²SCAN": 1.86, "r²SCAN": 0.87}, "growth_of_its_distance_from_the_valence_band_meV_per_GPa": {"HSE06": 5, "DD-r²SCAN": 4, "r²SCAN": 4}, "growth_of_its_distance_from_the_conduction_band_meV_per_GPa": {"HSE06": 39, "DD-r²SCAN": 39, "r²SCAN": 38}}], "agreement_of_the_methods": "Each of the defect's volumes and slopes has 3 methods. Of the 16 that aren't close to zero, they agree on every sign, and their range is a median 4% of the largest size. They agree on the order of the charges' volumes.", "series_in_HSE06": {"hydrostatic_pressure": {"volume_change_%": [-1.5, 0.0, 1.5], "pressure_GPa": [3.27, 0.0, -3.08], "band_gap_eV": [5.761, 5.623, 5.485], "charge_+1": {"change_in_formation_energy_meV": [325, 0, -319], "the_same_at_the_conduction_band_meV": [463, 0, -457], "mean_distance_from_Sr_to_its_4_nearest_N_Å": [2.287, 2.298, 2.309]}, "charge_0": {"change_in_formation_energy_meV": [322, 0, -317], "mean_distance_from_Sr_to_its_4_nearest_N_Å": [2.286, 2.297, 2.308]}, "charge_-1": {"change_in_formation_energy_meV": [336, 0, -332], "mean_distance_from_Sr_to_its_4_nearest_N_Å": [2.3, 2.31, 2.32]}, "(+1/0)_above_the_valence_band_eV": [0.709, 0.712, 0.714], "(0/-1)_above_the_valence_band_eV": [1.312, 1.298, 1.284]}, "biaxial_strain_on_(0 0 1)": {"strain_%": [-2.0, -1.0, 0.0, 1.0, 2.0], "stress_GPa": [-10.51, -5.05, 0.0, 4.65, 8.92], "volume_change_per_unit_strain": 1.42, "band_gap_eV": [6.014, 5.84, 5.623, 5.405, 5.189], "rise_of_the_valence_top_beyond_its_mean_slope_meV": [28, -2, 0, -4, -15], "charge_+1": {"change_in_formation_energy_meV": [454, 219, 0, -237, -490], "the_same_at_the_conduction_band_meV": [845, 436, 0, -454, -923], "mean_distance_from_Sr_to_its_4_nearest_N_Å": [2.274, 2.286, 2.298, 2.312, 2.326]}, "charge_0": {"change_in_formation_energy_meV": [661, 338, 0, -346, -698], "mean_distance_from_Sr_to_its_4_nearest_N_Å": [2.273, 2.285, 2.297, 2.31, 2.324]}, "charge_-1": {"change_in_formation_energy_meV": [877, 463, 0, -468, -936], "mean_distance_from_Sr_to_its_4_nearest_N_Å": [2.288, 2.298, 2.31, 2.322, 2.335]}, "(+1/0)_above_the_valence_band_eV": [0.92, 0.831, 0.712, 0.603, 0.504], "(0/-1)_above_the_valence_band_eV": [1.514, 1.423, 1.298, 1.177, 1.061]}, "uniaxial_stress_along_[1 0 0]_unless_another_is_named": {"strain_%": [-1.0, 0.0, 1.0], "stress_GPa": [-3.53, 0.0, 3.35], "volume_change_per_unit_strain": 0.51, "band_gap_eV": [5.698, 5.623, 5.544], "charge_+1": {"direction": ["[1 0 0]", null, "[0 1 0]"], "change_in_formation_energy_meV": [72, 0, -90], "the_same_at_the_conduction_band_meV": [148, 0, -169], "mean_distance_from_Sr_to_its_4_nearest_N_Å": [2.295, 2.298, 2.304]}, "charge_0": {"direction": ["[1 1 0]", null, "[1 0 0]"], "change_in_formation_energy_meV": [104, 0, -133], "mean_distance_from_Sr_to_its_4_nearest_N_Å": [2.293, 2.297, 2.302]}, "charge_-1": {"change_in_formation_energy_meV": [161, 0, -170], "mean_distance_from_Sr_to_its_4_nearest_N_Å": [2.306, 2.31, 2.314]}, "(+1/0)_above_the_valence_band_eV": [0.744, 0.712, 0.669], "(0/-1)_above_the_valence_band_eV": [1.355, 1.298, 1.262]}}, "run_times": ["HSE06 relaxation and search for lower states of the perfect supercell, in the DFT code (300 atoms): 30 s on one H100.", "HSE06 relaxation and search for lower states, in the DFT code, 3 runs (300 atoms): 1,567 to 1,773 s each on 16 vCPUs (AMD EPYC 9755).", "HSE06 relaxations and searches for lower states under strain of the perfect supercell, in the DFT code, 5 runs (300 atoms): 50 to 97 s each on one H200.", "HSE06 relaxations and searches for lower states under strain, in the DFT code, 3 runs (300 atoms): 5,405 to 7,328 s each on 16 vCPUs (AMD EPYC).", "DD-r²SCAN relaxation and search for lower states of the perfect supercell, in the DFT code (300 atoms): 43 s on one H200.", "DD-r²SCAN relaxation and search for lower states, in the DFT code, 3 runs (300 atoms): 1,240 to 3,912 s each on 16 vCPUs (AMD EPYC, Intel Xeon).", "r²SCAN relaxation and search for lower states of the perfect supercell, in the DFT code (300 atoms): 66 s on 16 vCPUs (AMD EPYC).", "r²SCAN relaxation and search for lower states, in the DFT code, 3 runs (300 atoms): 95 to 486 s each on 16 vCPUs (AMD EPYC, Intel Xeon)."]}